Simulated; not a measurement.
{"formula": "KGdTe2O8", "space_group": "Cmcm", "property": "Bader charges", "method": {"name": "r²SCAN, with Bader's analysis of the density", "program": "our DFT code", "known_error": "In our tests on over 100 crystals, our DFT code's and VASP's mean charges of an element differed by 0.01 e in the median, and by about 0.3 e at most, in perchlorates, where our DFT code's match a calculation with all the electrons."}, "notes": ["Sites are numbered by element in the order of the structure's list, and are given only where an element's atoms differ by 0.05 e or more.", "A Bader charge is not an oxidation state: in a salt it's usually smaller, and in an alloy it also counts how the atoms share the space.", "Our own script averages the atoms' charges, and gives any maximum of the density on a bond between two like atoms of a non-metal or metalloid to those atoms.", "The values leave out spin–orbit coupling.", "The remaining notes are on the crystal's structure and ground state.", "The gap in r²SCAN is typically 20 to 30% too narrow, by our tests.", "r²SCAN can choose the wrong magnetic order, or give one to a crystal that really has none."], "caution": "The crystal's structure or ground state is in some doubt; see the notes after the results.", "values": {"mean_charges_e": {"K": 0.87, "Gd": 2.27, "Te": 3.42, "O": -1.25}, "charges_of_unlike_sites_e": {"O1": -1.21, "O2": -1.27, "O3": -1.25}, "mean_basin_volumes_Å3": {"K": 18.1, "Gd": 14.5, "Te": 8.8, "O": 13.9}}, "structure": {"cell": {"a": 8.385, "b": 10.349, "c": 7.434}, "sites": [["K", "4c", 0, 0.1731, 0.25], ["Gd", "4c", 0, 0.7727, 0.25], ["Te", "8e", 0.3124, 0, 0], ["O", "8f", 0, 0.383, 0.0374], ["O", "8g", 0.1735, 0.5705, 0.25], ["O", "16h", 0.172, 0.1285, 0.5597]], "relaxed_in": "r²SCAN", "starting_structure": "a guess, made by putting other elements into another crystal's structure, and relaxing or resizing it with learned potentials"}, "ground_state": {"method": "r²SCAN", "program": "our DFT code", "energy_above_hull_meV_per_atom": 0, "magnetic_order": "ferromagnetic", "kind_of_order_is_decided_in_this_method": false}, "notes_on_the_results": {"notes": ["The remaining notes are on the crystal's structure and ground state.", "The magnetic order is undecided, since the lowest states are too close to rank with confidence.", "The gap depends on the order: in r²SCAN and on the same k-points, another state, with opposed spins and no net moment, has a gap that is 0.06 eV wider."]}, "run_times": {"this_property": ["Our DFT code, r²SCAN single point with Bader charges (24 atoms, 128 k-points, spin-polarised): 82 s on 16 vCPUs (Intel Xeon)."]}}